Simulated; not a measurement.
{"formula": "Hf3Ti2Pt3", "space_group": "P6_3/mcm", "property": "magnetic ground state among collinear orders", "method": {"name": "r²SCAN", "program": "dft", "known_error": "On metals with no moment on V to Ni or in an f shell in our tests, it told rightly whether a magnet has a net moment or is an antiferromagnet in 4 of 7, gave moments to 7 of 18 that have no magnetic order, and made weak magnets' moments several times too large. Its competing phases and elements may have used any of our builds. Put on one zero, their energies agreed within 0.13 meV per atom in nine of ten, but about one magnetic run in fifty ended in another state."}, "notes": ["The moments are spins alone, and a site's is that within a sphere whose radius is about 0.4 of its atom's shortest bond.", "The values with spin–orbit coupling rest on a further run, with no atom moved and the spins started along c. All the others leave it out."], "caution": "Some of these results are doubtful; see the notes after them.", "values": {"magnetic_order": "antiferromagnetic", "kind_of_order_is_decided_in_this_method": true, "net_moment_μB_per_formula_unit": 0.0, "site_moments_μB": {"Ti": [0.34, -0.34]}, "with_spin_orbit": {"sizes_of_spin_moments_μB": {"Ti": 0.32}}, "without_it_on_the_same_k_points": {"sizes_of_spin_moments_μB": {"Ti": 0.34}}, "list_of_orders": [{"order": "the ground state's order (spins opposed in half of the Ti–Ti pairs at 2.56 Å and all at 4.65 Å)", "energy_meV_per_magnetic_atom": -13.0}, {"order": "spins opposed in half of the Ti–Ti pairs at 2.56 Å and 2/3 at 4.65 Å", "energy_meV_per_magnetic_atom": -11.8}, {"order": "spins opposed in half of the Ti–Ti pairs at 2.56 Å and none at 4.65 Å", "energy_meV_per_magnetic_atom": -11.4}, {"order": "spins opposed in half of the Ti–Ti pairs at 2.56 Å and 1/3 at 4.65 Å", "energy_meV_per_magnetic_atom": -11.0}, {"order": "no moments", "energy_meV_per_magnetic_atom": 0}]}, "structure": {"cell": {"a": 8.05, "c": 5.129}, "sites": [["Hf", "6g", 0.2484, 0, 0.25], ["Ti", "4d", "1/3", "2/3", 0], ["Pt", "6g", 0.5973, 0, 0.25]], "relaxed_in": "r²SCAN", "starting_structure": "a guess, made by putting other elements into another crystal's structure, and relaxing or resizing it with learned potentials"}, "ground_state": {"method": "r²SCAN", "program": "dft", "energy_above_hull_meV_per_atom": 0}, "notes_on_the_results": {"notes": ["By their coarse meshes of k-points, the list's energies can be several meV off.", "Spins are opposed in half of the Ti–Ti pairs at 2.56 Å. Only some starts reach its moments, and DFT often gives such a metal moments that the real one lacks, so this one's may not be real.", "This is the lowest state found from 15 collinear starts. The list's distances and energies, per Ti, are from rougher runs with fewer k-points, on the structure relaxed from parallel spins. With the two compared states relaxed and with the full k-points, this state lies 14.1 meV per Ti below the state without moments. The list leaves out further states, from −2.0 up.", "In its magnetic order, a distortion shifts atoms by up to 0.01 Å, which is averaged out in the structure that is given."]}}